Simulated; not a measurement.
{"property": "binding of a point defect to a dislocation", "host": "Ir", "host_structure": "fcc", "dislocation": "1/2⟨110⟩ edge dislocation", "burgers_vector": "1/2⟨110⟩, 2.71 Å long", "line": "⟨112⟩", "glide_plane": "{111}", "defect": "Rh in place of Ir", "series": ["Substitutes for Ir, and its vacancy, at the 1/2⟨110⟩ edge dislocation in Ir, by defect", "Rh in place of Ir at the dislocations of Ir, by dislocation", "Substitutional Rh at the 1/2⟨110⟩ edge dislocation in fcc elements, by host"], "definition": "The defect's energy in the perfect crystal less that at its best place found at the core, each over the same cell without it, so that a positive value means attraction. The defect is defined by the atoms added and removed, and may take any shape.", "cell": "A periodic cell of 744 atoms, 9.4 Å long along the line, has two straight dislocations of opposite sign. Each lies 24 Å from the nearest other, and the cell was strained to cancel its mean normal stresses across the line, which leaves shear stresses of up to 1.7 GPa. Like dislocations repeat every 42 Å on a glide plane, which makes a split or spread core narrower than a lone one. One dislocation takes the defect.", "method": "Plane-wave PAW DFT in our DFT code, at 0 K, with no vibrations or spin–orbit coupling. Every run has a cutoff of 330 eV (the middle of its fade, and below the program's default for many elements), with our DFT code's larger frozen core for Ir, and Gaussian smearing of 0.25 eV. PBEsol relaxed the structures, at its own lattice. The values in r²SCAN and RPBE are single points on those, scaled to each one's own volume. Each supercell's energy follows our DFT code's search for lower electronic states, magnetic ones included. The reference is a perfect supercell of 288 atoms with the same length along the line. Forces are under 0.02 eV/Å, with the atoms over 11 Å across the line from the defect held, on a 1×1×2 k-mesh that is shifted by a quarter step. Half-shifted meshes of 2×2×7 and 3×3×7 in the two cells, run from the same moments with no new search, change PBEsol's binding by +0.00 eV, which is added to each method's value. They also decide between places within 0.08 eV.", "search": "At the core the learned potential PET-MAD made 47 relaxations, from unlike sites and from random leaps. DFT relaxed 6 structures: the lowest of those and some sites picked for their strain or bonding. The perfect crystal was searched likewise, with 1 in DFT.", "known_errors": "This kind of calculation narrowly missed its check against measurements. r²SCAN gave 9 of 13 bindings within a factor of 1.5 (median error 18%), while H in Al, N in Fe, O in Ta and Ag in Al were 36 to 70% too weak. Differences between like cases had 13 of 16 signs right, but a median error of 53%, where 50% was allowed. That covers only the hosts Al, Fe, Ni, Cu, Ag, Ta and W. In a test with embedded-atom potentials, this cell bound a vacancy 16% more strongly in Al and 26% more strongly in Cu than a cell over twice as wide. In 5 DFT repeats, a line at least half as long again changed the binding by 0.015 eV (3%) on average. In 11 random cases, a search twice as wide and from another seed changed none by over 0.03 eV (3%). On nine bindings in Al, Cu, Mo and W, eight of them in smaller cells, r²SCAN in VASP differed by 0.012 eV (2%) on average, and by at most 0.035 eV (9%). On 27 in Al, Nb and Ta it differed by 0.029 eV (4%) on average, and most for Fe, whose moments differed too: by 0.12 eV (14%) in Ta, and by 0.23 eV in Nb, where our DFT code found no binding. In 58 tests of r²SCAN, PBEsol and RPBE on small cells, these settings gave forces within 0.5% of those at 600 eV with the default cores.", "binding_energy_eV": {"PBEsol": 0.11, "r²SCAN": 0.11, "RPBE": 0.09}, "agreement": "All find attraction. They span 0.02 eV, or 19% of their mean size.", "by_place": {"about": "PBEsol's binding at each unlike place that it relaxed, on the relaxations' mesh, plus the finer meshes' change of the best place's binding. So the other rows can be 0.1 eV off.", "columns": ["x from the core's middle (Å)", "y", "the clean site's volume (% over the crystal's)", "nearest atoms", "binding (eV)"], "rows": [[-1.5, -1.0, -1.8, "12 Ir at 2.56–3.04 Å", 0.11], [2.4, -1.0, -1.9, "12 Ir at 2.56–3.19 Å", 0.11], [-3.2, 1.3, 8.3, "12 Ir at 2.62–3.03 Å", 0.1], [-4.0, -1.0, -2.1, "11 Ir at 2.56–2.74 Å", 0.09], [3.7, -3.2, -3.4, "12 Ir at 2.60–2.74 Å", 0.05], [18.2, -0.3, 0.0, "12 Ir at 2.70–2.72 Å", 0.0, "between the dislocations"]]}, "structures_in_PBEsol": {"about": "Of the main states. Atoms are given in Å from the guest, with z along the line, and at the core y normal to {111}. The crystal's nearest neighbours are 2.71 Å apart. A Löwdin charge depends on its basis, and suits only a comparison of the two places.", "clean_core": {"atoms_unlike_the_crystal's_by_common_neighbour_analysis_in_4.69_ang_of_line": {"hcp": 8, "other": 9}}, "at_the_core": {"ang_from_the_core's_middle": 1.8, "side": "the extra half-plane's (compressed)", "clean_site's_Voronoi_volume_percent_over_the_crystal's": -1.8, "nearest_atoms": "12 Ir at 2.56–3.04 Å", "ang_off_its_site": 0.01, "host_atoms_that_moved_over_0.3_bonds": 0, "Lowdin_charge_e": 0.13, "moment_added_to_the_cell_muB": 0.0, "atoms": ["Rh 0.00 0.00 0.00", "Ir -2.55 0.01 0.06", "Ir 2.56 0.00 -0.01", "Ir -0.18 2.27 1.28", "Ir -1.28 0.00 -2.32", "Ir 1.28 0.01 2.33", "Ir 1.28 -2.24 -0.70", "Ir -1.32 -2.23 -0.69", "Ir 1.28 0.02 -2.36", "Ir -1.28 -0.01 2.38", "Ir -0.02 -2.24 1.65", "Ir 1.28 2.27 -1.05", "Ir -1.66 2.29 -1.11", "Ir 2.71 2.26 1.29", "Ir -0.02 -2.23 -3.04", "Ir 2.57 -2.24 1.64", "Ir -2.62 -2.19 1.67"]}, "in_the_perfect_crystal": {"nearest_atoms": "12 Ir at 2.71 Å", "ang_off_its_site": 0.0, "host_atoms_that_moved_over_0.3_bonds": 0, "Lowdin_charge_e": 0.14, "moment_added_to_the_cell_muB": 0.0, "atoms": ["Rh 0.00 0.00 0.00", "Ir -1.35 0.00 2.35", "Ir 1.35 0.00 -2.35", "Ir -1.35 2.21 0.78", "Ir 0.00 2.21 -1.56", "Ir 2.71 0.00 0.00", "Ir 1.35 -2.21 -0.78", "Ir -1.35 -2.21 -0.78", "Ir 0.00 -2.21 1.56", "Ir -1.35 0.00 -2.35", "Ir 1.35 0.00 2.35", "Ir -2.71 0.00 0.00", "Ir 1.35 2.21 0.78", "Ir 2.70 2.21 -1.56", "Ir -2.70 -2.21 1.56", "Ir 2.70 -2.21 1.56", "Ir 0.00 -2.21 -3.12", "Ir 0.00 2.21 3.12", "Ir -2.70 2.21 -1.56"]}}, "run_times": ["PBEsol relaxation of the host alone in the dipole's cell, with a search for lower electronic states, in our DFT code (744 atoms): 332 s on one H200.", "a search of a defect's sites and shapes, with the learned potential PET-MAD, 2 runs (288 to 744 atoms): 85 to 147 s each on 16 vCPUs (Intel Xeon).", "PBEsol relaxation of the defect in the dipole's cell, with a search for lower electronic states, in our DFT code, 6 runs (744 atoms): 314 to 342 s each on one H100.", "PBEsol single point of the host alone in the dipole's cell, on a finer mesh, in our DFT code (744 atoms): 432 s on one H100.", "PBEsol single point of the defect in the dipole's cell, on a finer mesh, in our DFT code, 3 runs (744 atoms): 845 to 848 s each on one H100.", "r²SCAN single point of the defect in the dipole's cell, with a search for lower electronic states, in our DFT code (744 atoms): 441 s on one H100.", "r²SCAN single point of the host alone in the dipole's cell, with a search for lower electronic states, in our DFT code (744 atoms): 437 s on one H100.", "RPBE single point of the defect in the dipole's cell, with a search for lower electronic states, in our DFT code (744 atoms): 290 s on one H100.", "RPBE single point of the host alone in the dipole's cell, with a search for lower electronic states, in our DFT code (744 atoms): 259 s on one H100.", "PBEsol relaxation of the host alone in the perfect supercell, with a search for lower electronic states, in our DFT code (288 atoms): 1,248 s on 16 vCPUs (AMD EPYC).", "PBEsol relaxation of the defect in the perfect supercell, with a search for lower electronic states, in our DFT code (288 atoms): 42 s on one H100.", "PBEsol single point of the host alone in the perfect supercell, on a finer mesh, in our DFT code (288 atoms): 49 s on one H200.", "PBEsol single point of the defect in the perfect supercell, on a finer mesh, in our DFT code (288 atoms): 64 s on one H100.", "r²SCAN single point of the defect in the perfect supercell, with a search for lower electronic states, in our DFT code (288 atoms): 56 s on one H100.", "r²SCAN single point of the host alone in the perfect supercell, with a search for lower electronic states, in our DFT code (288 atoms): 2,017 s on 16 vCPUs (AMD EPYC).", "RPBE single point of the defect in the perfect supercell, with a search for lower electronic states, in our DFT code (288 atoms): 33 s on one H100.", "RPBE single point of the host alone in the perfect supercell, with a search for lower electronic states, in our DFT code (288 atoms): 1,355 s on 16 vCPUs (AMD EPYC)."]}